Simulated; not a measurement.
{"formula": "Sr2EuI6", "space_group": "C2/m", "property": "effective masses", "method": {"name": "r²SCAN+rVV10 without spin–orbit coupling or phonons, as the bare bands' conductivity masses, averaged over each edge's carriers at 300 K", "program": "The DFT code and BoltzTraP2 26.3.1", "known_error": "We have no test on magnets or on bands as narrow as its holes', whose masses depend strongly on the functional, and whose real carriers often hop as small polarons."}, "notes": ["A carrier's mass is the harmonic mean over directions.", "The distance to the next band is the least at one k-point, among the states within 0.1 eV of the edge.", "A density-of-states mass is that of one band with both spins which would hold as many carriers.", "Spin–orbit coupling on its heavy atoms can change the masses markedly.", "The moments are held in their order, which a real crystal may have lost at 300 K. Another order, even of nearly the same energy, can halve or double a heavy mass.", "Values are capped at 50 mₑ. A heavier mass is only rough, and the interpolation's noise can make it far too light.", "r²SCAN+rVV10 puts europium's filled 4f states too high, so the holes here may be theirs where a real crystal's aren't.", "Coordinates of k are in the reciprocal axes of the conventional cell.", "The remaining notes are on the crystal's structure and ground state.", "r²SCAN can make the volume of a compound of divalent Eu 5% too small.", "r²SCAN puts europium's filled 4f states too high, so the real gap may be much wider than r²SCAN's.", "With spin–orbit coupling a gap in r²SCAN+rVV10 is usually too narrow, so it needn't be nearer the real one than the gap without.", "r²SCAN+rVV10 can choose the wrong magnetic order, or give one to a crystal that really has none."], "caution": "Some of these results are doubtful; see the notes after them.", "values": {"electron_mass_mₑ": 0.64, "electron_masses_by_direction_mₑ": {"along b": 0.4, "at 3° from the normal to the ab plane": 0.68, "at 3° from a": 1.3}, "electron_mass_within_layers_mₑ": 0.56, "electron_density_of_states_mass_mₑ": 0.58, "effective_density_of_conduction_states_at_300_K_per_cm3": 1.1e+19, "conduction_bottom_at": "zone-boundary point k = (1, 0, 0)", "distance_to_the_next_conduction_band_of_its_spin_eV": 0.39, "distance_to_the_conduction_bottom_of_the_other_spin_eV": 0.26, "hole_mass_mₑ": 41, "hole_masses_by_direction_mₑ": {"along b": 14, "along c": "over 50", "normal to the bc plane": "over 50"}, "hole_mass_within_layers_mₑ": 28, "hole_density_of_states_mass_mₑ": 16, "effective_density_of_valence_states_at_300_K_per_cm3": 1.6e+21, "valence_top_at": "zone-boundary point k = (0, 0, 0.5)", "distance_to_the_next_valence_band_of_its_spin_eV": 0.0, "distance_to_the_valence_top_of_the_other_spin_eV": 2.53}, "structure": {"cell": {"a": 19.487, "b": 4.726, "c": 8.846, "beta": 97.41}, "sites": [["Sr", "4i", 0.3337, 0, 0.6685], ["Eu", "2a", 0, 0, 0], ["I", "4i", 0.1675, 0, 0.075], ["I", "4i", 0.1645, 0, 0.5876], ["I", "4i", 0.5028, 0, 0.7483]], "relaxed_in": "r²SCAN+rVV10", "starting_structure": "a guess, made by putting other elements into another crystal's structure, and relaxing or resizing it with learned potentials"}, "ground_state": {"method": "r²SCAN+rVV10", "program": "dft", "energy_above_hull_meV_per_atom": 14, "magnetic_order": "ferromagnetic", "kind_of_order_is_decided_in_this_method": false}, "notes_on_the_results": {"notes": ["The valence band comes within 0.02 eV of its top at the zone-boundary point k = (1, 0, 0) too.", "Holes, whose edge lies at the zone-boundary point k = (0, 0, 0.5): 14.5 mₑ along b, over 220 along c and over 220 normal to the bc plane, with a harmonic mean of 40.6. Within the layers the mass runs from 14.5 mₑ along b to over 220 at 20° from [101], with a harmonic mean of 28.3, or 22.5 with the heavier counted as 50. Their band comes within 0.02 eV of that edge at the zone-boundary point k = (1, 0, 0), where the gap counts as direct. Their density-of-states mass, that of one band with both spins which would hold as many carriers as all their valleys do, is 16.2 mₑ. At the edge's own wavevector, the next band of its spin lies 0.03 eV lower. Among the states within 0.1 eV of the edge, that vertical distance falls to zero. The other spin's edge lies about 2.53 eV lower.", "The gap of these bands, 1.25 eV, is well under HSE06's, 3.29, so their edges may be other states than the real ones, or have other shapes.", "A check of the slopes at some points suggests that the interpolation makes the holes about 10% too heavy.", "The remaining notes are on the crystal's structure and ground state.", "Learned potentials relaxed some other structures of this formula and put them higher, and DFT didn't calculate them, so one may still be lower.", "The magnetic order is undecided, since the lowest states are too close to rank with confidence.", "The gap depends on the order: in r²SCAN+rVV10 and on the same k-points, another state, with opposed spins and no net moment, has a gap that is 0.08 eV wider."]}, "run_times": {"this_property": ["r²SCAN+rVV10 single point with band energies, 7 runs (9 atoms, 256 k-points, spin-polarised): from 49 s (bands at 132 k-points) to 2.9 min (bands at 262 k-points) on 16 vCPUs (Intel Xeon), summing to 11 min.", "BoltzTraP2, band interpolation and Boltzmann transport (9 atoms, 11 bands, 674 irreducible k-points): 33 s on 4 vCPUs (AMD EPYC).", "Together these used 3.1 vCPU-hours."]}}